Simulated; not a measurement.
{"reaction": "MoF5 + Al(C2H5)3 → Mo(C2H5)F4 + Al(C2H5)2F", "what": "Exchange of ligands in the gas: F on Mo changes places with C2H5 on the Al of Al(C2H5)3.", "about": "One reaction of two uncharged molecules in the gas. The first is a precursor for atomic layer or chemical vapour deposition, a fragment of one or the product of its earlier exchanges, and the other a co-reactant, etchant, by-product or radical that it may meet. Such reactions run where doses overlap, and are only analogues of those on a surface. The reaction was listed by rule, so the same pair may react faster in another way, and its molecules may never have been made. Each is taken as a monomer, though some, such as BH3 and many of Al's, dimerise. Formulas show which atoms are joined, and no multiple bonds.", "method": {"program": "PySCF 2.15.1, in Gaussian basis sets with density fitting. Elements beyond Kr have scalar-relativistic core potentials, and lighter ones no relativity.", "search": "The learned potential OrbMol-v2 searched each molecule's shapes, conformers and spins. It sought the path from random guesses with the bonds half made, and by drawing the free molecules together, and followed each saddle down on both sides. Isomers of one complex are taken to interconvert freely.", "structures": "The lowest few forms of each molecule and the lowest path's saddles were relaxed in ωB97X-D3(BJ), in def2-TZVP with def2-SVP on C and H. So were that path's intermediates, and the reactants' complex and the deepest one where the potential binds them by over 34 kJ/mol, in one whole spin. That functional also gave the harmonic vibrations (by finite differences), the dipoles, the Mayer bond orders and the Hirshfeld charges, whose free atoms are spherical, spin-restricted Hartree–Fock ones. A structure that is marked as repeated is ωB97X-V's instead, as are its vibrations.", "energies": "Single points on those structures in def2-TZVPD, with no counterpoise correction. ωB97M-V is the main method, and each molecule has the spin that is lowest in it. Open shells are unrestricted, and so is a singlet saddle, pair's complex or molecule with a partly filled d shell, where ωB97X-D3(BJ) finds that lower. Those states were tested for stability only in that functional, from which the others start. The d⁰ molecules of Cr, Ru and Os were tested too, unless a doubt says otherwise, but are taken as open shells only where all four functionals prefer that by 8 kJ/mol or more, since exact exchange favours it. Other singlet molecules are restricted and untested. r²SCAN has no exact exchange, and usually puts barriers too low. Spin–orbit coupling is left out, but for the levels of free O, OH and halogen atoms, which are from separate first-order PBE0 runs in our DFT code.", "CCSD(T)": "On restricted Hartree–Fock orbitals with a frozen core, in def2-TZVPP, plus MP2's change on going to def2-QZVPP. It isn't extrapolated to a complete basis. Transition metals' outer s and p shells, and the d shells of Ga to Br and In to I, are correlated in these valence bases with no counterpoise correction, which overbinds their saddles and complexes (by up to 26 kJ/mol, or 39%, in a few tests in MP2).", "thermal_terms": "Ideal gases at 1 bar, of rigid rotors with unscaled harmonic vibrations, each in one conformer. The entropy of modes under about 100 cm⁻¹ is damped by Grimme's formula. All the methods share these terms.", "rates": "Transition-state theory from the free reactants over each saddle, with Eckart's tunnelling. That is in series with their meeting, as hard spheres 5 Å across, and with the products' parting, by detailed balance with such a meeting (or for a single product, with its falling apart at kT/h). They're forward rates, in the limit of high pressure, with any complex in a steady state. An error of 10 kJ/mol changes one eightfold at 300 °C. The shared entropies' error can be tenfold too, and isn't in the spread."}, "known_errors": ["Against measurements on small molecules, ωB97M-V missed three of our five marks. Its reaction enthalpies are off by 7 kJ/mol on average (8%) in 27 cases with no transition metal, which passed, and by 20 (24%) in 14 with one, which missed. Its 16 rates of abstraction are off threefold on average, which passed. Its 12 other rates are off twentyfold, and their changes between like cases by 106%, which missed. The worst are its only two of transition metals: Ti(NMe2)4 with NH3 is ten million times too slow, for no known reason, and Fe(CO)4 with H2, which changes spin, 20,000 times too fast. Its 20 activation energies are off by 7 kJ/mol (42%), which missed. In that order CCSD(T), which lacks that Ti case, is off by 6%, 16%, elevenfold, eightfold and 21%. Four more cases have no calculated rate. Nearly all the rates are of silanes and germanes, and none is of Mo, W, Ru, Rh or Ir, nor of an exchange between centres, a silylation, an addition to an oxo or a transfer of O.", "In 47 random cases with a rate, most of them small, a separate search from other random starts gave one over ten times higher in 1 (2%), by 300,000 times, and over ten times lower in 2.", "DFT refines only the potential's lowest saddle for a stage, unless that fails. "], "molecules": {"MoF5": {"spin": "doublet", "reacting_bonds": ["Mo–F 1.81 Å, order 0.96"], "charges_e": ["Mo +1.08"], "dipole_D": 0.73, "symmetry_number": 2}, "Al(C2H5)3": {"spin": "singlet", "reacting_bonds": ["Al–C 1.96 Å, order 1.03"], "charges_e": ["Al +0.57"], "dipole_D": 0.0, "symmetry_number": 3}, "Mo(C2H5)F4": {"spin": "doublet", "reacting_bonds": ["Mo–C 2.06 Å, order 1.12"], "charges_e": ["Mo +0.94"], "dipole_D": 2.55, "symmetry_number": 1}, "Al(C2H5)2F": {"spin": "singlet", "reacting_bonds": ["Al–F 1.67 Å, order 1.06"], "charges_e": ["Al +0.63"], "dipole_D": 1.93, "symmetry_number": 1}}, "reaction_enthalpy_at_298_K_kJ_mol": {"ωB97M-V": -137.1, "PW6B95-D3(BJ)": -140.4, "PBE0-D3(BJ)": -134.3, "r²SCAN-D4": -129.8, "CCSD(T)": -151.1, "range": "21.3 kJ/mol, 15% of their mean size", "signs": "agree"}, "of_which_zero_point_kJ_mol": 4.0, "reaction_entropy_at_298_K_J_mol_K": 5.0, "ωB97M-V_reaction_free_energy_at_1_bar_kJ_mol": {"100 °C": -139.4, "200 °C": -140.6, "300 °C": -141.9, "400 °C": -143.3}, "paths": [{"whole_spin": "doublet", "tries": 192, "path": "The lowest that one search found. A lower one may exist.", "another_search": "Those tries were in two searches, of which the other gave a path that DFT didn't confirm whole.", "stages": [{"repeated": "So it was repeated in ωB97X-V, which gave any structure and vibrations here.", "no_saddle_in_DFT": "On the potential the free reactants can fall together into the products' complex with no barrier. ωB97X-V single points at 19 places on that approach, from +7 to -155 kJ/mol over those molecules in their lowest spins (with the zero of the first run), rise by 8 kJ/mol, so there may be a barrier of up to about that, but a search from their top found no saddle of this reaction."}]}], "rates": {"no_saddle": "The methods enter only by the reaction's free energy, so their agreement says nothing of the rate's error.", "°C": [100, 200, 300, 400], "log10_rate_constant_cm3_per_molecule_and_s": {"hard spheres": [-9.6, -9.5, -9.5, -9.5]}, "ωB97M-V_log10_chance_per_collision": [0.0, 0.0, 0.0, 0.0], "ωB97M-V_limited_at_300_°C_by": "the reactants' meeting, so this is only a ceiling, and the need to line up can make the real rate far lower"}, "doubts": ["Some of these results are doubtful; see the notes after them."], "notes_on_the_results": {"doubts": ["A stage of the doublet path has no saddle in DFT, and its rate takes that stage to be no bottleneck."]}, "run_times": ["search over shapes, conformers and spins, with the learned potential OrbMol-v2, 4 runs (6 to 22 atoms): 21 to 98 s each on 4 vCPUs (AMD EPYC, Intel Xeon).", "ωB97X-D3(BJ) relaxations and vibrations, and single points in four functionals, in PySCF (6 atoms): 1,001 s on 16 vCPUs (AMD EPYC).", "ωB97X-D3(BJ) relaxations and vibrations, and single points in four functionals, in PySCF, 3 runs (12 to 22 atoms): 487 to 1,030 s each on 8 vCPUs (AMD EPYC, Intel Xeon).", "search for a reaction's path, with the learned potential OrbMol-v2, 2 runs (28 atoms): 1,678 to 1,910 s each on 16 vCPUs (AMD EPYC).", "a saddle search in PySCF, with no result as it passed its time limit: 60,004 s on 16 vCPUs (Intel Xeon).", "a saddle search in PySCF, with no result as it passed its time limit: 60,004 s on 32 vCPUs (AMD EPYC).", "ωB97X-D3(BJ) relaxation of a complex, its vibrations, and single points in four functionals, in PySCF, 4 runs (28 atoms): 7,320 to 8,589 s each on 16 vCPUs (AMD EPYC).", "ωB97X-V relaxation of a complex, its vibrations, and single points in four functionals, in PySCF, 3 runs (28 atoms): 6,258 to 9,221 s each on 32 vCPUs (AMD EPYC).", "ωB97X-D3(BJ) single points along a path, and a saddle search from its top, in PySCF (28 atoms): 21,388 s on 16 vCPUs (AMD EPYC).", "ωB97X-V single points along a path, and a saddle search from its top, in PySCF (28 atoms): 22,207 s on 32 vCPUs (Intel Xeon).", "CCSD(T) in a triple-zeta basis, and MP2 in that and a quadruple-zeta one, in PySCF, 2 runs (6 to 16 atoms): 998 to 2,412 s each on 16 vCPUs (AMD EPYC).", "CCSD(T) in a triple-zeta basis, and MP2 in that and a quadruple-zeta one, in PySCF, 2 runs (12 to 22 atoms): 1,993 to 12,736 s each on 32 vCPUs (AMD EPYC)."]}